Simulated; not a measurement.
{"formula": "RaGd2PdO5", "space_group": "P4/mbm", "property": "magnetic ground state among collinear orders", "method": {"name": "r²SCAN", "program": "dft", "known_error": "On compounds whose moments are Gd's in our tests, it told rightly whether a magnet has a net moment or is an antiferromagnet in 74 of 88, and gave a net moment to 14 of the 68 antiferromagnets."}, "notes": ["The moments are spins alone, and a site's is that within a sphere whose radius is about 0.4 of its atom's shortest bond.", "The values with spin–orbit coupling rest on a further run, with no atom moved and the spins started along c. All the others leave it out.", "Nearly all the compounds of Ra from which the hull is built are copies of like elements' compounds, so a missing competing phase is likelier than usual.", "The gap in r²SCAN is typically 20 to 30% too narrow, by our tests."], "caution": "Some of these results are doubtful; see the notes after them.", "values": {"magnetic_order": "antiferromagnetic", "kind_of_order_is_decided_in_this_method": true, "net_moment_μB_per_formula_unit": 0.0, "site_moments_μB": {"Gd": [6.85, -6.85]}, "with_spin_orbit": {"sizes_of_spin_moments_μB": {"Gd": 6.82}}, "without_it_on_the_same_k_points": {"sizes_of_spin_moments_μB": {"Gd": 6.85}}, "list_of_orders": [{"order": "spins opposed in none of the Gd–Gd pairs at 3.27 Å, all at 3.48 Å, none at 4.92 Å and all at 5.92 Å", "energy_meV_per_magnetic_atom": -2.6}, {"order": "the ground state's order (spins opposed in none of the Gd–Gd pairs at 3.27 Å, all at 3.48 Å, none at 4.92 Å and none at 5.92 Å)", "energy_meV_per_magnetic_atom": -2.6}, {"order": "spins opposed in none of the Gd–Gd pairs at 3.27 Å, half at 3.48 Å, all at 4.92 Å and all at 5.92 Å", "energy_meV_per_magnetic_atom": -1.8}, {"order": "spins opposed in none of the Gd–Gd pairs at 3.27 Å, half at 3.48 Å, all at 4.92 Å and none at 5.92 Å", "energy_meV_per_magnetic_atom": -1.7}, {"order": "parallel spins", "energy_meV_per_magnetic_atom": 0}]}, "structure": {"cell": {"a": 6.651, "c": 5.924}, "sites": [["Ra", "2a", 0, 0, 0], ["Gd", "4h", 0.1739, 0.6739, 0.5], ["Pd", "2d", 0, 0.5, 0], ["O", "2b", 0, 0, 0.5], ["O", "8k", 0.3608, 0.8608, 0.2575]], "relaxed_in": "r²SCAN", "starting_structure": "a guess, made by putting other elements into another crystal's structure, with its cell estimated from like compounds, by learned potentials and a fit to DFT's volumes"}, "ground_state": {"method": "r²SCAN", "program": "dft", "energy_above_hull_meV_per_atom": 0}, "notes_on_the_results": {"notes": ["By their coarse meshes of k-points, the list's energies can be several meV off.", "Spins are parallel out to 3.27 Å, and opposed in all of the Gd–Gd pairs at 3.48 Å and in none at 4.92 Å. The spins form (100) layers 1.0 to 2.3 Å apart, two up and two down. The pairs that O bridges at over 140° are Gd–O–Gd at 4.92 Å (180°), all parallel.", "This is the lowest state found from 11 collinear starts. The list's distances and energies, per Gd, are from rougher runs with fewer k-points, on the structure relaxed from parallel spins. With the full k-points, and relaxed only where that promised a gain, this state lies 2.6 meV per Gd below parallel spins. Relaxing this order promised next to no gain, so its structure is the one to which the parallel start relaxed. The list leaves out further states, from −1.3 up."]}}